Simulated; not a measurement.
{"title": "Native point defects in PdSi", "crystal": {"formula": "PdSi", "structure": "MnP type", "space group": "Pnma (62)", "r²SCAN conventional cell's edges in Å, and its angles": [5.583, 3.45, 6.13, 90.0, 90.0, 90.0]}, "method": "Plane-wave PAW DFT in our DFT code, in a periodic cell of 96 sites, at the perfect crystal's lattice at 0 K, with no spin–orbit coupling or zero-point energy. The learned potential PET-MAD proposed the starting structures, and gives none of the values. Structures and vibrations are r²SCAN's, without spin, with 0.25 eV of Gaussian smearing and k-points about 0.26 Å⁻¹ apart. Energies are single points on an interpolated mesh that is three times as fine, extrapolated from 0.15 eV of smearing to none, each with a search for lower electronic and magnetic states at 0.41 Å⁻¹. PBEsol and RPBE take those structures, scaled to their own volumes of the crystal. The smooth cutoff's middle is 390 eV in r²SCAN and 360 eV in the others. Each energy is corrected to zero pressure, by r²SCAN's stress and bulk modulus. The vibrations of 1 higher form were run separately, in 5 minutes on an H100, and aren't among its listed runs.", "lab_check": "This method missed its lab check. The main method differed from the measured values of 12 energies of vacancies' formation and migration by 12% on average; 5 elements' activation energies of self-diffusion by 3% on average; 5 elements' diffusion coefficients at high temperatures by a factor of 6.9 on average (all too low); 7 tracers' activation energies in compounds by 27% on average (5 too high); and 4 tracers' diffusion coefficients in compounds by a factor of 110 on average (all too low). Those are in Al, Co, Cu, Mo, MoSi2, Ni2Si, Ni3Al, NiAl, TiAl and W, and we found no firm value for Ru, Rh or Ir. Only the compounds' tracers were outside our limits. Compounds were taken as exactly stoichiometric, though a slight excess of one element can move their energies by more than these misses.", "our_tests": "In r²SCAN, in five or six crystals of high symmetry, cells of over twice the size moved 24 single defects' formation energies by 2% on average (0.13 eV at most), and 10 vacancies' barriers by 2% (0.08 eV). One of those cells' 9 searches for an interstitial missed its lowest form, by 0.2 eV. Denser k-points moved such energies by under 1% on average, and prefactors by up to threefold. A second search, on another potential, repeated 20 of 20 defects' barriers, and VASP's single points differed on 13 by under 1% on average (0.04 eV at most). A search can still miss a lower form or route. ", "about": "Defects are dilute and in equilibrium, which a real film may be far from at 400 °C or less. All methods take their entropies from r²SCAN's classical harmonic vibrations, with any under 1.0 THz raised to that, and with an even thermal expansion to first order. Electrons' and spins' entropies are left out. A compound's formation energies are effective ones: the slope of the Arrhenius plot of a defect's number at 300 °C, at a fixed composition, which is about zero for the defect that holds an excess. An excess of either element is held in solution, though a real crystal may shed it as another phase. Lengths are in Å, volumes in Å³, charges in e and moments in μB. Bader charges are rough, and are left out where the program found their basins unstable.", "search": "Each unlike site's vacancy or antisite was shaken, and an extra atom was tried in the holes and as dumbbells. DFT relaxed the lowest few of each. A compound's vacancy may fall lower by taking in an atom of the other element, which isn't sought here.", "supercell": [[0.0, -10.3501, 6.1305], [0.0, 10.3501, 6.1305], [-11.1664, 0.0, -6.1305]], "perfect crystal, in r²SCAN": {"Si": {"mean Bader charge": 0.62, "mean Bader volume": 12.7}, "Pd": {"mean Bader charge": -0.62, "mean Bader volume": 16.8}}, "sets of far-apart defects that keep the composition, eV": {"the vacancies of one formula unit": {"r²SCAN": 1.61, "PBEsol": 1.9, "RPBE": 1.49}, "one antisite of each kind": {"r²SCAN": 3.12, "PBEsol": 3.25, "RPBE": 2.85}, "Pd's vacancy and interstitial": {"r²SCAN": 2.9, "PBEsol": 2.98, "RPBE": 2.65}, "Si's vacancy and interstitial": {"r²SCAN": 3.95, "PBEsol": 4.18, "RPBE": 3.52}}, "defects": [{"defect": "Pd vacancy", "stoichiometric": {"effective formation energy, eV": {"r²SCAN": 0.81, "PBEsol": 0.95, "RPBE": 0.74}, "log10 of its share of the sites at 400 °C": {"r²SCAN": -6.5, "PBEsol": -7.5, "RPBE": -6.0}}, "0.2 at.% more Pd": {"effective formation energy, eV": {"r²SCAN": 1.62, "PBEsol": 1.76, "RPBE": 1.49}, "log10 of its share of the sites at 400 °C": {"r²SCAN": -10.5, "PBEsol": -11.9, "RPBE": -9.6}}, "0.2 at.% more Si": {"effective formation energy, eV": {"r²SCAN": 0.08, "PBEsol": 0.12, "RPBE": 0.11}, "log10 of its share of the sites at 400 °C": {"r²SCAN": -3.1, "PBEsol": -3.4, "RPBE": -3.3}}, "r²SCAN relaxation volume": -6.4, "in r²SCAN": {"parts": [{"part": "Pd vacancy", "neighbours": {"Si": "1 at 2.26, 2 at 2.30, 1 at 2.32, 2 at 2.57", "Pd": "4 at 2.86"}, "neighbours in the perfect cell": {"Si": "1 at 2.44, 2 at 2.47, 1 at 2.53, 2 at 2.59", "Pd": "2 at 2.88, 2 at 2.91"}, "neighbours' mean Bader charges": {"Si": 0.55, "Pd": -0.71}}]}, "structure": {"elements, in order": "Si48Pd47", "positions": [[-4.7311, -2.5875, 3.2664], [-0.9803, -0.8602, 2.6298], [-1.8262, -2.5875, 5.6887], [-3.7915, -0.8619, 0.4734], [-4.5924, 7.7626, 3.5056], [-0.986, -0.8575, 8.7601], [-1.8233, 7.7626, 5.683], [-3.7705, -0.869, 6.5578], [-4.6215, 0.8657, 3.533], [-0.9747, 2.5923, 2.6274], [-1.8288, 0.8496, 5.6781], [-3.7882, 2.575, 0.4464], [-4.622, -9.5023, 3.5016], [-0.9747, 2.5829, 8.758], [-1.8258, 0.8567, -0.421], [-3.7881, 2.6001, 6.5769], [-4.622, 4.3273, 3.5016], [-0.986, -4.3175, 8.7601], [-1.8258, 4.3185, 5.7096], [-3.7704, -4.306, 6.5578], [-4.6214, -6.0407, 3.533], [-0.9803, -4.3148, 2.6298], [-1.8288, -6.0245, 5.6781], [-3.7915, 6.0371, 6.6041], [-10.1838, 4.3161, -2.6284], [-6.512, -4.1486, 2.5727], [-7.3774, 4.3273, -0.4641], [-9.345, -4.3216, 0.431], [-10.1892, -2.5875, 3.5026], [-6.512, -1.0262, 2.5728], [-7.3854, -2.5875, 5.6964], [-9.3451, -0.8532, 0.4309], [-10.1846, 0.8517, -2.6312], [-6.5463, -7.725, 2.6244], [-7.3881, 0.8364, -0.4348], [-9.35, -7.7629, 0.4355], [-10.1838, 0.8591, 3.5022], [-6.5463, 2.5501, 2.6244], [-7.3774, 0.8479, 5.6665], [-9.3501, 2.5879, 0.4354], [-10.1846, 4.3234, 3.4994], [-6.5533, 6.0295, 2.6281], [-7.3881, -6.0114, -0.4347], [-9.3402, 6.04, 0.429], [-10.1754, -2.5875, -2.6219], [-6.5533, 9.4957, 2.6281], [-7.3065, -2.5875, -0.3698], [-9.3402, -0.8649, 6.5595], [-0.0235, -0.8685, 4.9597], [-2.7985, -2.5875, 1.854], [-2.8297, -0.8754, 4.2217], [-5.5567, -2.5876, 7.3215], [-0.0095, -0.8644, 11.0913], [-2.764, -2.5875, 8.0359], [-2.8162, 9.5003, 4.2421], [-5.5725, 0.7648, 1.1887], [-0.0181, 2.5856, 4.9557], [-2.7767, 0.8894, 1.9113], [-2.812, 2.5982, 4.2459], [-5.5713, 0.8827, 7.3028], [-0.0181, -7.7605, 4.9557], [-2.783, 0.8681, 8.0201], [-2.812, -7.7732, 4.246], [-5.5713, 4.2925, 1.1722], [-0.0095, 6.0396, 4.9608], [-2.783, 4.307, 1.8895], [-2.8162, 6.0249, 4.242], [-5.5724, -5.9397, 1.1887], [-0.0234, -4.3065, 4.9598], [-2.7767, 4.2858, 8.0418], [-2.8296, -4.2996, 4.2217], [-11.1571, -6.0303, 1.1631], [-5.6065, -4.2927, 4.9812], [-8.363, -6.0583, 1.8905], [-8.3693, -4.3015, 4.2127], [-11.1406, -2.5874, 1.1735], [-5.6065, -0.8822, 4.9813], [-8.3443, -2.5873, 1.8601], [-8.3693, -0.8734, 4.2128], [-11.1446, 0.8621, -4.9656], [-5.6073, 2.5478, -1.1507], [-8.3532, -9.486, 1.8837], [-8.3873, 2.5837, -1.8919], [-11.1572, 0.8553, 1.163], [-5.6073, 2.6274, 4.9798], [-8.363, 0.8833, 1.8905], [-8.3874, 2.5915, 4.2387], [-11.1446, 4.313, 1.165], [-5.5984, 6.0963, 4.9752], [-8.3532, 4.3109, 1.8837], [-8.3824, -4.2946, -1.8914], [-11.1635, 7.7626, 1.1768], [-5.5985, -0.9212, -1.1552], [-8.3534, 7.7626, 1.8931], [-8.3823, -0.8806, -1.8914]]}}, {"defect": "Si vacancy", "stoichiometric": {"effective formation energy, eV": {"r²SCAN": 0.81, "PBEsol": 0.95, "RPBE": 0.74}, "log10 of its share of the sites at 400 °C": {"r²SCAN": -6.5, "PBEsol": -7.5, "RPBE": -6.0}}, "0.2 at.% more Pd": {"effective formation energy, eV": {"r²SCAN": 0.0, "PBEsol": 0.14, "RPBE": 0.0}, "log10 of its share of the sites at 400 °C": {"r²SCAN": -2.4, "PBEsol": -3.2, "RPBE": -2.4}}, "0.2 at.% more Si": {"effective formation energy, eV": {"r²SCAN": 1.54, "PBEsol": 1.77, "RPBE": 1.38}, "log10 of its share of the sites at 400 °C": {"r²SCAN": -9.8, "PBEsol": -11.7, "RPBE": -8.7}}, "r²SCAN relaxation volume": -5.8, "in r²SCAN": {"parts": [{"part": "Si vacancy", "neighbours": {"Pd": "1 at 2.45, 2 at 2.52, 1 at 2.57, 2 at 2.64", "Si": "2 at 2.64"}, "neighbours in the perfect cell": {"Pd": "1 at 2.44, 2 at 2.47, 1 at 2.53, 2 at 2.59", "Si": "2 at 2.76"}, "neighbours' mean Bader charges": {"Pd": -0.63, "Si": 0.63}}]}, "structure": {"elements, in order": "Si47Pd48", "positions": [[-1.0059, -0.8878, 2.6254], [-1.8672, -2.5874, 5.6322], [-3.8071, -0.9032, 0.4797], [-4.6097, 7.7625, 3.5088], [-0.9899, -0.8744, 8.7569], [-1.8213, 7.7626, 5.7232], [-3.7854, -0.8771, 6.5332], [-4.6133, 0.7718, 3.5094], [-0.9867, 2.5867, 2.6211], [-1.8112, 0.8567, 5.6982], [-3.7682, 2.5853, 0.4464], [-4.6002, -9.4656, 3.5165], [-0.9867, 2.5886, 8.7518], [-1.8271, 0.8652, -0.441], [-3.768, 2.5897, 6.5769], [-4.6001, 4.2906, 3.5164], [-0.99, -4.3007, 8.757], [-1.827, 4.3097, 5.6897], [-3.7853, -4.2978, 6.5329], [-4.6132, -5.9467, 3.5095], [-1.0057, -4.2871, 2.6254], [-1.8114, -6.0317, 5.6981], [-3.8073, 6.0781, 6.6103], [-10.178, 4.3211, -2.6281], [-6.4692, -4.2483, 2.6622], [-7.3729, 4.3305, -0.4423], [-9.3465, -4.3031, 0.4353], [-10.1929, -2.5875, 3.4879], [-6.4691, -0.9271, 2.6625], [-7.3574, -2.5875, 5.6709], [-9.3466, -0.8718, 0.4351], [-10.1951, 0.8559, -2.6325], [-6.551, -7.7333, 2.6413], [-7.3949, 0.8719, -0.443], [-9.3515, -7.7508, 0.4447], [-10.1781, 0.8541, 3.5025], [-6.5508, 2.5582, 2.6409], [-7.3732, 0.8451, 5.6883], [-9.3514, 2.5758, 0.4449], [-10.195, 4.3193, 3.4981], [-6.5512, 6.0275, 2.624], [-7.395, -6.0469, -0.443], [-9.3415, 6.041, 0.4296], [-10.1747, -2.5875, -2.6339], [-6.5511, 9.498, 2.624], [-7.3885, -2.5875, -0.4485], [-9.3415, -0.8659, 6.5601], [-5.5968, -2.5877, 1.1424], [-0.0018, -0.8687, 4.9547], [-2.7673, -2.5877, 1.8789], [-2.8008, -0.8087, 4.2547], [-5.5564, -2.5873, 7.3056], [-0.0173, -0.8606, 11.0873], [-2.7797, -2.5876, 8.0262], [-2.8102, 9.479, 4.2532], [-5.5722, 0.8733, 1.161], [-0.0126, 2.5895, 4.9579], [-2.7857, 0.8358, 1.8859], [-2.8075, 2.5648, 4.2382], [-5.5589, 0.8919, 7.3326], [-0.0126, -7.7643, 4.9579], [-2.776, 0.8536, 8.0296], [-2.8076, -7.7399, 4.2381], [-5.5588, 4.2839, 1.202], [-0.0173, 6.0358, 4.9568], [-2.776, 4.3213, 1.899], [-2.8103, 6.0459, 4.2533], [-5.5722, -6.049, 1.161], [-0.0018, -4.3062, 4.9548], [-2.7856, 4.3393, 8.0164], [-2.8009, -4.3658, 4.2543], [-11.1543, -6.0325, 1.1724], [-5.6534, -4.3247, 4.9974], [-8.3469, -6.0131, 1.8923], [-8.3868, -4.301, 4.2236], [-11.1783, -2.5877, 1.15], [-5.6536, -0.8489, 4.9978], [-8.3569, -2.5873, 1.886], [-8.3867, -0.8741, 4.2237], [-11.1554, 0.8581, -4.961], [-5.5982, 2.6209, -1.1734], [-8.3618, -9.48, 1.8876], [-8.3907, 2.6046, -1.8952], [-11.1543, 0.8577, 1.1724], [-5.5982, 2.5545, 4.9569], [-8.3468, 0.8379, 1.8924], [-8.3905, 2.5706, 4.2351], [-11.1552, 4.3171, 1.1696], [-5.6008, 6.0187, 4.9495], [-8.3617, 4.3052, 1.8876], [-8.3877, -4.3197, -1.9045], [-11.1209, 7.7628, 1.1593], [-5.6007, -0.844, -1.1811], [-8.3445, 7.7626, 1.8865], [-8.3877, -0.8551, -1.9046]]}}, {"defect": "Pd on Si's site", "stoichiometric": {"effective formation energy, eV": {"r²SCAN": 1.67, "PBEsol": 1.6, "RPBE": 1.6}, "log10 of its share of the sites at 400 °C": {"r²SCAN": -11.9, "PBEsol": -11.4, "RPBE": -11.4}}, "0.2 at.% more Pd": {"effective formation energy, eV": {"r²SCAN": 0.05, "PBEsol": -0.02, "RPBE": 0.11}, "log10 of its share of the sites at 400 °C": {"r²SCAN": -3.8, "PBEsol": -2.8, "RPBE": -4.2}}, "0.2 at.% more Si": {"effective formation energy, eV": {"r²SCAN": 3.13, "PBEsol": 3.26, "RPBE": 2.86}, "log10 of its share of the sites at 400 °C": {"r²SCAN": -18.7, "PBEsol": -19.7, "RPBE": -16.7}}, "r²SCAN relaxation volume": 2.2, "in r²SCAN": {"parts": [{"part": "Pd on Si's site", "neighbours": {"Si": "2 at 2.43", "Pd": "2 at 2.67, 2 at 2.69, 2 at 2.80"}, "Bader charge": -0.41, "Bader volume": 17.0}]}, "structure": {"elements, in order": "Si47Pd49", "positions": [[-0.9871, -0.8789, 2.6218], [-1.8792, -2.5874, 5.6272], [-3.7941, -0.8993, 0.4378], [-4.6068, 7.7625, 3.5036], [-0.9868, -0.8693, 8.7444], [-1.7845, 7.7626, 5.6648], [-3.7866, -0.8534, 6.5519], [-4.6106, 0.7801, 3.5151], [-0.9796, 2.5858, 2.628], [-1.8017, 0.8819, 5.7205], [-3.7706, 2.5685, 0.4558], [-4.5997, -9.4408, 3.5184], [-0.9796, 2.5891, 8.7587], [-1.822, 0.8614, -0.4484], [-3.7706, 2.6064, 6.5863], [-4.5996, 4.2655, 3.5184], [-0.9868, -4.3059, 8.7445], [-1.822, 4.3134, 5.6821], [-3.7865, -4.3217, 6.5518], [-4.6106, -5.9552, 3.5152], [-0.9872, -4.2963, 2.6219], [-1.8018, -6.057, 5.7204], [-3.7941, 6.0742, 6.5684], [-10.1715, 4.3179, -2.6274], [-6.4099, -4.1639, 2.7158], [-7.435, 4.2805, -0.3989], [-9.3482, -4.3002, 0.4363], [-10.1739, -2.5876, 3.4841], [-6.41, -1.0113, 2.7157], [-7.3395, -2.5875, 5.6733], [-9.3482, -0.875, 0.4362], [-10.2086, 0.8602, -2.6286], [-6.5607, -7.6941, 2.6547], [-7.3868, 0.8613, -0.4366], [-9.3524, -7.74, 0.4554], [-10.1715, 0.8571, 3.5032], [-6.5606, 2.519, 2.6546], [-7.4351, 0.8946, 5.7317], [-9.3523, 2.5647, 0.4555], [-10.2086, 4.3148, 3.5019], [-6.5579, 6.0131, 2.6119], [-7.3869, -6.0364, -0.4366], [-9.3405, 6.0404, 0.4299], [-10.1788, -2.5876, -2.6339], [-6.5578, 9.512, 2.6119], [-7.4339, -2.5875, -0.4923], [-9.3405, -0.8655, 6.5604], [-5.6058, -2.5877, 0.9686], [0.001, -0.8733, 4.9577], [-2.6819, -2.5876, 1.7913], [-2.766, -0.7618, 4.2694], [-5.5686, -2.5876, 7.3238], [-0.0086, -0.861, 11.0775], [-2.7853, -2.5876, 8.0112], [-2.803, 9.4847, 4.226], [-5.57, 0.8249, 1.1776], [-0.0131, 2.5921, 4.9644], [-2.7802, 0.8332, 1.8791], [-2.8068, 2.5603, 4.2422], [-5.5717, 0.9542, 7.3763], [-0.0131, -7.7672, 4.9645], [-2.7711, 0.8721, 8.0355], [-2.8068, -7.7358, 4.2423], [-5.5717, 4.2209, 1.2457], [-0.0086, 6.0358, 4.9469], [-2.771, 4.3029, 1.905], [-2.803, 6.0403, 4.226], [-5.57, -6.0, 1.1777], [0.001, -4.3019, 4.9577], [-2.7803, 4.3417, 8.0097], [-2.766, -4.413, 4.2693], [-11.1456, -6.0333, 1.174], [-5.7099, -4.4887, 5.1351], [-8.3469, -6.011, 1.8942], [-8.389, -4.3006, 4.2265], [-11.1798, -2.5876, 1.154], [-5.7099, -0.6862, 5.1351], [-8.3479, -2.5874, 1.8788], [-8.389, -0.8745, 4.2265], [-11.1551, 0.86, -4.9639], [-5.6025, 2.6195, -1.1569], [-8.3724, -9.4766, 1.9033], [-8.3989, 2.5901, -1.8908], [-11.1455, 0.8583, 1.174], [-5.6025, 2.5555, 4.9736], [-8.3468, 0.8357, 1.8942], [-8.3989, 2.5849, 4.2397], [-11.1552, 4.3149, 1.1668], [-5.5986, 5.9968, 4.9118], [-8.3725, 4.3013, 1.9033], [-8.3971, -4.3302, -1.9135], [-11.1, 7.7625, 1.152], [-5.5986, -0.8219, -1.2187], [-8.3505, 7.7625, 1.8924], [-8.3971, -0.8449, -1.9135], [-4.7504, -2.5875, 3.517]]}}, {"defect": "Si on Pd's site", "stoichiometric": {"effective formation energy, eV": {"r²SCAN": 1.45, "PBEsol": 1.64, "RPBE": 1.25}, "log10 of its share of the sites at 400 °C": {"r²SCAN": -9.5, "PBEsol": -11.0, "RPBE": -8.1}}, "0.2 at.% more Pd": {"effective formation energy, eV": {"r²SCAN": 3.07, "PBEsol": 3.26, "RPBE": 2.75}, "log10 of its share of the sites at 400 °C": {"r²SCAN": -17.6, "PBEsol": -19.7, "RPBE": -15.3}}, "0.2 at.% more Si": {"effective formation energy, eV": {"r²SCAN": -0.01, "PBEsol": -0.01, "RPBE": -0.01}, "log10 of its share of the sites at 400 °C": {"r²SCAN": -2.8, "PBEsol": -2.7, "RPBE": -2.8}}, "r²SCAN relaxation volume": 4.2, "in r²SCAN": {"parts": [{"part": "Si on Pd's site", "neighbours": {"Si": "2 at 2.38, 2 at 2.47, 2 at 2.77", "Pd": "1 at 2.74, 1 at 2.76"}, "Bader charge": 0.16, "Bader volume": 14.4}]}, "structure": {"elements, in order": "Si49Pd47", "positions": [[-4.5975, -2.5876, 3.6599], [-0.9841, -0.8624, 2.6219], [-1.8235, -2.5875, 5.6915], [-3.7817, -0.7828, 0.4045], [-4.6373, 7.7626, 3.5176], [-0.9804, -0.8648, 8.7623], [-1.8324, 7.7626, 5.6978], [-3.7544, -0.8579, 6.5768], [-4.6151, 0.8749, 3.4958], [-0.9631, 2.596, 2.625], [-1.8079, 0.8504, 5.6928], [-3.7579, 2.5955, 0.4292], [-4.6037, -9.4411, 3.4655], [-0.9631, 2.5791, 8.7555], [-1.8098, 0.8623, -0.45], [-3.7579, 2.5796, 6.5597], [-4.6037, 4.2661, 3.4655], [-0.9804, -4.3102, 8.7623], [-1.8098, 4.3128, 5.6806], [-3.7545, -4.3171, 6.5769], [-4.6151, -6.0499, 3.4959], [-0.9841, -4.3126, 2.622], [-1.8079, -6.0254, 5.6928], [-3.7818, 5.958, 6.5351], [-10.1934, 4.3228, -2.6278], [-6.5124, -4.3961, 2.6797], [-7.4189, 4.3069, -0.4319], [-9.3395, -4.2954, 0.4363], [-10.1909, -2.5875, 3.4953], [-6.5124, -0.7789, 2.6796], [-7.4059, -2.5875, 5.708], [-9.3395, -0.8797, 0.4363], [-10.1835, 0.847, -2.6191], [-6.5768, -7.7677, 2.6239], [-7.4008, 0.8733, -0.4447], [-9.3496, -7.7521, 0.4416], [-10.1934, 0.8523, 3.5027], [-6.5768, 2.5927, 2.6239], [-7.4189, 0.8682, 5.6987], [-9.3496, 2.577, 0.4416], [-10.1835, 4.3281, 3.5115], [-6.5562, 6.0214, 2.6096], [-7.4009, -6.0483, -0.4446], [-9.3583, 6.0414, 0.4445], [-10.19, -2.5875, -2.6322], [-6.5562, 9.5039, 2.6096], [-7.2639, -2.5874, -0.4314], [-9.3583, -0.8663, 6.575], [-5.6171, -2.5876, 1.4163], [-0.0103, -0.8777, 4.9604], [-2.9135, -2.5875, 1.8352], [-2.8204, -0.8628, 4.2185], [-5.5694, -2.5875, 7.3072], [-0.0216, -0.8686, 11.0939], [-2.7826, -2.5875, 8.0318], [-2.8248, 9.4696, 4.232], [-5.553, 0.9157, 1.1582], [-0.02, 2.5818, 4.9586], [-2.7623, 0.8729, 1.8989], [-2.8015, 2.5752, 4.2323], [-5.5668, 0.8821, 7.2869], [-0.02, -7.7568, 4.9586], [-2.7655, 0.8676, 8.0286], [-2.8015, -7.7502, 4.2323], [-5.5668, 4.293, 1.1564], [-0.0216, 6.0437, 4.9633], [-2.7656, 4.3075, 1.898], [-2.8249, 6.0557, 4.232], [-5.553, -6.0907, 1.1582], [-0.0102, -4.2974, 4.9604], [-2.7623, 4.3022, 8.0295], [-2.8204, -4.3122, 4.2185], [-11.1377, -6.0278, 1.1687], [-5.6069, -4.3454, 5.0056], [-8.3499, -6.008, 1.8904], [-8.3876, -4.2986, 4.2375], [-11.1493, -2.5875, 1.1725], [-5.6069, -0.8296, 5.0056], [-8.3454, -2.5875, 1.8613], [-8.3876, -0.8764, 4.2375], [-11.1488, 0.8655, -4.9609], [-5.6027, 2.5904, -1.182], [-8.3599, -9.4889, 1.8991], [-8.4061, 2.6027, -1.9004], [-11.1377, 0.8528, 1.1687], [-5.6027, 2.5847, 4.9485], [-8.3499, 0.8329, 1.8903], [-8.4061, 2.5724, 4.2302], [-11.1488, 4.3096, 1.1697], [-5.6063, 5.9432, 4.9083], [-8.3599, 4.3138, 1.8991], [-8.3819, -4.2943, -1.8817], [-11.1805, 7.7626, 1.1818], [-5.6063, -0.7681, -1.2223], [-8.3543, 7.7626, 1.9033], [-8.3819, -0.8806, -1.8817]]}}, {"defect": "Pd interstitial", "stoichiometric": {"effective formation energy, eV": {"r²SCAN": 2.09, "PBEsol": 2.03, "RPBE": 1.9}, "log10 of its share of the sites at 400 °C": {"r²SCAN": -13.0, "PBEsol": -12.6, "RPBE": -11.6}}, "0.2 at.% more Pd": {"effective formation energy, eV": {"r²SCAN": 1.28, "PBEsol": 1.22, "RPBE": 1.16}, "log10 of its share of the sites at 400 °C": {"r²SCAN": -9.0, "PBEsol": -8.2, "RPBE": -8.0}}, "0.2 at.% more Si": {"effective formation energy, eV": {"r²SCAN": 2.83, "PBEsol": 2.86, "RPBE": 2.54}, "log10 of its share of the sites at 400 °C": {"r²SCAN": -16.4, "PBEsol": -16.7, "RPBE": -14.3}}, "r²SCAN relaxation volume": 19.2, "in r²SCAN": {"parts": [{"part": "Pd interstitial", "neighbours": {"Si": "2 at 2.28, 1 at 2.29, 1 at 2.33", "Pd": "3 at 2.65, 2 at 2.72, 1 at 2.75"}, "Bader charge": -1.16, "Bader volume": 15.7}]}, "structure": {"elements, in order": "Si48Pd49", "positions": [[-0.95, -0.8624, 2.6351], [-1.8024, -2.6222, 5.7197], [-3.6856, -0.8627, 0.3383], [-4.6203, 7.7535, 3.5037], [-0.9694, -0.8625, 8.7365], [-1.8066, 7.7563, 5.6805], [-3.7859, -0.8626, 6.5801], [-4.5609, 1.1377, 3.5805], [-0.933, 2.5902, 2.6349], [-1.8026, 0.8965, 5.7193], [-3.7655, 2.6037, 0.3946], [-4.6204, -9.4785, 3.5037], [-0.9717, 2.5952, 8.7562], [-1.8067, 0.8688, -0.4502], [-3.7636, 2.6066, 6.5989], [-4.6022, 4.3158, 3.4898], [-0.9715, -4.3203, 8.7563], [-1.8053, 4.345, 5.709], [-3.7634, -4.3318, 6.5992], [-4.6022, -6.0408, 3.4897], [-0.933, -4.3154, 2.635], [-1.8053, -6.0703, 5.7091], [-3.7656, 6.0211, 6.5251], [-10.2021, 4.323, -2.6244], [-6.5752, -4.328, 2.6701], [-7.4397, 4.3027, -0.4264], [-9.3637, -4.3459, 0.4149], [-10.2215, -2.5951, 3.5045], [-6.8495, -0.8625, 2.4336], [-7.383, -2.5672, 5.686], [-9.3477, -0.8626, 0.443], [-10.1866, 0.8667, -2.6291], [-6.5743, -7.7449, 2.6087], [-7.4323, 0.8788, -0.4723], [-9.3463, -7.7712, 0.4434], [-10.2216, 0.87, 3.5044], [-6.5755, 2.6031, 2.67], [-7.383, 0.8423, 5.686], [-9.3638, 2.6207, 0.4149], [-10.2021, 4.302, 3.5061], [-6.5742, 6.0199, 2.6086], [-7.4399, -6.0278, -0.4265], [-9.3464, 6.0461, 0.4434], [-10.1867, -2.5918, -2.6291], [-6.5526, 9.4876, 2.6194], [-7.4321, -2.6038, -0.4724], [-9.3512, -0.8625, 6.5718], [-4.5604, -2.8619, 3.5821], [-5.652, -2.8016, 1.0588], [0.0284, -0.8626, 4.9679], [-2.6788, -2.7264, 1.8793], [-2.6725, -0.8634, 4.3596], [-5.5631, -2.6078, 7.3091], [-0.0182, -0.8625, 11.0814], [-2.781, -2.5913, 8.0317], [-2.7992, 9.4876, 4.1939], [-5.6521, 1.0767, 1.0588], [-0.0223, 2.5937, 4.9666], [-2.6784, 1.0008, 1.8792], [-2.7809, 2.6335, 4.2604], [-5.5631, 0.8829, 7.3092], [-0.0215, -7.7695, 4.9721], [-2.781, 0.8663, 8.0316], [-2.8111, -7.7585, 4.2138], [-5.5737, 4.2794, 1.1846], [-0.0215, 6.0444, 4.9721], [-2.7642, 4.2979, 1.896], [-2.811, 6.0335, 4.2139], [-5.5738, -6.0043, 1.1845], [-0.022, -4.3189, 4.9666], [-2.7643, 4.327, 8.0265], [-2.7806, -4.3587, 4.2607], [-11.1417, -6.0446, 1.1689], [-5.6368, -4.3902, 5.0346], [-8.3627, -6.0373, 1.9079], [-8.4143, -4.3053, 4.2479], [-11.143, -2.5972, 1.1681], [-5.6254, -0.8622, 5.0285], [-8.3993, -2.6396, 1.8914], [-8.4157, -0.8626, 4.2313], [-11.12, 0.8442, -4.9691], [-5.6143, 2.6377, -1.2237], [-8.3478, -9.4934, 1.8966], [-8.4117, 2.5891, -1.9154], [-11.1431, 0.8722, 1.168], [-5.637, 2.6651, 5.0346], [-8.3994, 0.9144, 1.8914], [-8.4145, 2.5802, 4.2479], [-11.1418, 4.3194, 1.1688], [-5.6143, 5.9874, 4.9069], [-8.3628, 4.3123, 1.9077], [-8.4117, -4.3141, -1.9155], [-11.1202, 7.7809, 1.1615], [-5.5832, -0.8626, -1.1776], [-8.3479, 7.7682, 1.8966], [-8.3826, -0.8625, -1.9003], [-4.5622, -0.8624, 2.4966]]}}, {"defect": "Si on Pd's site and Pd interstitial, which the Si interstitial can turn into", "stoichiometric": {"effective formation energy, eV": {"r²SCAN": 2.47, "PBEsol": 2.65, "RPBE": 2.21}, "log10 of its share of the sites at 400 °C": {"r²SCAN": -15.8, "PBEsol": -17.1, "RPBE": -13.9}}, "0.2 at.% more Pd": {"effective formation energy, eV": {"r²SCAN": 3.28, "PBEsol": 3.46, "RPBE": 2.95}, "log10 of its share of the sites at 400 °C": {"r²SCAN": -19.9, "PBEsol": -21.5, "RPBE": -17.4}}, "0.2 at.% more Si": {"effective formation energy, eV": {"r²SCAN": 1.74, "PBEsol": 1.82, "RPBE": 1.58}, "log10 of its share of the sites at 400 °C": {"r²SCAN": -12.4, "PBEsol": -13.0, "RPBE": -11.2}}, "r²SCAN relaxation volume": 20.7, "in r²SCAN": {"parts": [{"part": "Si on Pd's site", "neighbours": {"Si": "2 at 2.32, 1 at 2.43, 1 at 2.51", "Pd": "1 at 2.36, 1 at 2.54"}, "Bader charge": 0.28, "Bader volume": 13.6}, {"part": "Pd interstitial", "neighbours": {"Si": "2 at 2.30, 1 at 2.36, 1 at 2.48, 1 at 2.56", "Pd": "2 at 2.66, 1 at 2.72, 2 at 2.87"}, "Bader charge": -0.97, "Bader volume": 15.9}], "the parts' distances from each other, from an antisite's lattice site": [1.86]}, "structure": {"elements, in order": "Si49Pd48", "positions": [[-4.4973, -2.5886, 3.6475], [-0.9902, -0.8669, 2.629], [-1.8192, -2.5876, 5.6956], [-3.7697, -0.4322, 0.3597], [-4.6879, 7.7633, 3.4629], [-0.9662, -0.8726, 8.7537], [-1.7702, 7.762, 5.6871], [-3.7577, -0.8565, 6.5815], [-4.6125, 0.8727, 3.5142], [-0.9392, 2.6027, 2.6398], [-1.7935, 0.8603, 5.7025], [-3.7533, 2.6265, 0.424], [-4.5941, -9.3926, 3.4205], [-0.9394, 2.572, 8.7703], [-1.7833, 0.8631, -0.454], [-3.7532, 2.5501, 6.5545], [-4.5939, 4.2187, 3.4217], [-0.9662, -4.3021, 8.754], [-1.784, 4.3127, 5.6777], [-3.758, -4.3188, 6.5825], [-4.6127, -6.0478, 3.5137], [-0.9869, -4.3098, 2.6307], [-1.7927, -6.036, 5.7041], [-3.7674, 5.6149, 6.4959], [-10.2038, 4.3248, -2.6279], [-6.5327, -4.5021, 2.706], [-7.4241, 4.3093, -0.4357], [-9.3485, -4.308, 0.4353], [-10.1784, -2.5875, 3.4871], [-6.5333, -0.6715, 2.7066], [-7.4095, -2.5875, 5.6894], [-9.349, -0.8665, 0.4349], [-10.1911, 0.8424, -2.6163], [-6.6001, -7.8002, 2.6363], [-7.4626, 0.8887, -0.4356], [-9.3539, -7.761, 0.4432], [-10.2036, 0.8501, 3.5026], [-6.6001, 2.6264, 2.6373], [-7.4241, 0.866, 5.6946], [-9.3539, 2.5868, 0.443], [-10.1901, 4.3329, 3.515], [-6.5863, 6.0106, 2.5806], [-7.4607, -6.0626, -0.4359], [-9.3569, 6.0422, 0.4406], [-10.1972, -2.5871, -2.6329], [-6.587, 9.5152, 2.58], [-7.2125, -2.5864, -0.4847], [-9.3567, -0.8668, 6.5712], [-5.824, -2.5863, 1.6074], [-0.0163, -0.8805, 4.9668], [-2.6855, -2.5949, 1.9524], [-2.8197, -0.8291, 4.2489], [-5.5799, -2.5874, 7.2923], [-0.0263, -0.8676, 11.093], [-2.7965, -2.5875, 8.0234], [-2.7986, 9.4865, 4.1937], [-5.5734, 0.9785, 1.1611], [-0.0235, 2.5845, 4.9682], [-2.7259, 0.9345, 1.9676], [-2.7938, 2.5814, 4.2483], [-5.5711, 0.8889, 7.2605], [-0.0231, -7.7599, 4.9683], [-2.7577, 0.8679, 8.0241], [-2.7939, -7.7553, 4.2482], [-5.5709, 4.2866, 1.1305], [-0.026, 6.0428, 4.9627], [-2.7571, 4.3077, 1.8945], [-2.7987, 6.0389, 4.1951], [-5.5721, -6.1518, 1.161], [-0.0156, -4.294, 4.9675], [-2.7249, 4.2409, 8.0982], [-2.8189, -4.3482, 4.2511], [-11.136, -6.0281, 1.1706], [-5.6009, -4.3191, 5.0008], [-8.3639, -6.0189, 1.8993], [-8.4, -4.3038, 4.2372], [-11.1399, -2.5872, 1.1671], [-5.6011, -0.8566, 5.0008], [-8.3513, -2.5871, 1.8353], [-8.4007, -0.871, 4.2373], [-11.1393, 0.86, -4.9539], [-5.6117, 2.5987, -1.1932], [-8.3688, -9.4922, 1.9019], [-8.4267, 2.6064, -1.8986], [-11.1367, 0.8532, 1.1704], [-5.6113, 2.5769, 4.9376], [-8.3642, 0.8445, 1.8994], [-8.4265, 2.5696, 4.2325], [-11.1385, 4.3137, 1.1767], [-5.7069, 5.7583, 4.8417], [-8.3684, 4.3184, 1.9025], [-8.4234, -4.2726, -1.8884], [-11.1407, 7.7631, 1.17], [-5.7091, -0.5807, -1.2896], [-8.362, 7.7627, 1.8919], [-8.4245, -0.9006, -1.8893], [-4.3249, -2.5843, -0.2151]]}}, {"defect": "Si interstitial", "stoichiometric": {"effective formation energy, eV": {"r²SCAN": 3.14, "PBEsol": 3.24, "RPBE": 2.78}, "log10 of its share of the sites at 400 °C": {"r²SCAN": -19.7, "PBEsol": -20.3, "RPBE": -16.9}}, "0.2 at.% more Pd": {"effective formation energy, eV": {"r²SCAN": 3.95, "PBEsol": 4.05, "RPBE": 3.52}, "log10 of its share of the sites at 400 °C": {"r²SCAN": -23.7, "PBEsol": -24.7, "RPBE": -20.5}}, "0.2 at.% more Si": {"effective formation energy, eV": {"r²SCAN": 2.41, "PBEsol": 2.41, "RPBE": 2.15}, "log10 of its share of the sites at 400 °C": {"r²SCAN": -16.3, "PBEsol": -16.2, "RPBE": -14.3}}, "r²SCAN relaxation volume": 17.4, "in r²SCAN": {"parts": [{"part": "Si interstitial", "neighbours": {"Si": "3 at 2.33, 1 at 2.42", "Pd": "1 at 2.47, 4 at 2.53, 1 at 2.66"}, "Bader charge": 0.32, "Bader volume": 10.7}]}}], "run_times": ["r²SCAN relaxation of the crystal, and its stresses in each functional, in our DFT code (8 atoms): 150 s on 16 vCPUs (AMD EPYC).", "r²SCAN relaxation in our DFT code (96 atoms): 15 s on 16 vCPUs (AMD EPYC).", "r²SCAN single point, with a search for lower electronic states, in our DFT code (96 atoms): 338 s on 16 vCPUs (AMD EPYC).", "PBEsol single point, with a search for lower electronic states, in our DFT code (96 atoms): 97 s on 16 vCPUs (AMD EPYC).", "RPBE single point, with a search for lower electronic states, in our DFT code (96 atoms): 88 s on 16 vCPUs (AMD EPYC).", "r²SCAN vibrations in our DFT code, 8 runs (95 to 97 atoms): 14 to 281 s each on one H200.", "search for forms on a learned potential, 6 runs (95 to 97 atoms): 37 to 170 s each on 16 vCPUs (AMD EPYC, Intel Xeon).", "r²SCAN single points on proposed structures in our DFT code, 6 runs (95 to 97 atoms): 29 to 106 s each on 16 vCPUs (AMD EPYC, Intel Xeon).", "r²SCAN relaxation in our DFT code, 6 runs (95 to 97 atoms): 8 to 12 s each on one H200.", "r²SCAN single point, with a search for lower electronic states, in our DFT code, 7 runs (95 to 97 atoms): 16 to 30 s each on one H200.", "PBEsol single point, with a search for lower electronic states, in our DFT code, 7 runs (95 to 97 atoms): 12 to 18 s each on one H200.", "RPBE single point, with a search for lower electronic states, in our DFT code, 7 runs (95 to 97 atoms): 11 to 20 s each on one H200.", "r²SCAN relaxation in our DFT code (96 atoms): 8 s on one H100."]}